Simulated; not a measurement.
{"formula": "La8Si5As", "space_group": "I-4", "property": "plasma frequency and Fermi velocity", "method": {"name": "r²SCAN", "program": "The DFT code and BoltzTraP2 26.3.1", "known_error": "In our tests on 28 metals, its plasma frequencies missed the measured ones by 13% in the median and were mostly too high, most of all in the magnets Fe and FeSn, at 1.7 and 2.6 times the measured."}, "notes": ["BoltzTraP2 interpolated the bands from 75 irreducible k-points. The sums over the Fermi surface are at 300 K, without spin–orbit coupling. The plasma frequency is Drude's, unscreened. All electrons are taken to have one mean free path λ, which isn't calculated. Correlations that make electrons heavier are left out."], "values": {"plasma_frequency_eV": 1.39, "rms_fermi_velocity_1e5_m_per_s": 1.47, "resistivity_times_mean_free_path_1e-16_ohm_m2": 43.6, "lowest_plasma_frequency_eV": 1.36, "highest_plasma_frequency_eV": 1.44, "resistivity_times_mean_free_path_along_best_axis_1e-16_ohm_m2": 40.1, "resistivity_times_mean_free_path_along_worst_axis_1e-16_ohm_m2": 45.5}, "structure": {"cell": {"a": 9.327, "c": 9.324}, "sites": [["La", "8g", 0.0663, 0.3161, 0.94], ["La", "8g", 0.0683, 0.1828, 0.3087], ["Si", "2a", 0, 0, 0], ["Si", "8g", 0.1253, 0.2489, 0.625], ["As", "2c", 0, 0.5, 0.25]], "relaxed_in": "r²SCAN", "starting_structure": "a guess, made by putting other elements into another crystal's structure, and relaxing or resizing it with learned potentials"}, "ground_state": {"method": "r²SCAN", "program": "dft", "energy_above_hull_meV_per_atom": 2, "magnetic_order": "none"}, "notes_on_the_results": {"notes": ["The plasma frequency is 1.36 eV in the ab plane and 1.44 along c, with a root mean square of 1.39. On their own k-mesh, these sums have 0.99 states per eV and atom at the Fermi level.", "The resistivity times λ is 45.5 × 10⁻¹⁶ Ω m² in the ab plane and 40.1 along c, with a harmonic mean of 43.6."]}, "run_times": {"this_property": ["r²SCAN single point with band energies, 3 runs (14 atoms, 108 k-points): from 15 s (bands at 32 k-points) to 71 s (bands at 320 k-points) on 16 vCPUs (AMD EPYC), summing to 1.8 min.", "BoltzTraP2, band interpolation and Boltzmann transport, 2 runs (14 atoms, 9 bands): 2 s (75 irreducible k-points) and 3 s (32 irreducible k-points) on 4 vCPUs (AMD EPYC).", "Together these used 30 vCPU-minutes."]}}